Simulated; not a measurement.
{"subject": "a clean grain boundary", "material": "TiC (rock salt)", "boundary": "Σ51 (551)[1-10] symmetric tilt boundary", "method": "Plane-wave PAW DFT in our DFT code, at 0 K, without vibrations or spin–orbit coupling. The cell is a periodic bicrystal of 80 atoms, with two equivalent boundaries about 12 Å apart. r²SCAN relaxed its atoms (to 0.01 eV/Å, from a shaken start in place of the program's test for saddles) and its third vector, with the other two held at r²SCAN's bulk lattice. The boundary's energy is the bicrystal's excess over the perfect crystal, on the same k-points in the plane. The work of separation is the energy to part one boundary into two faces in 2 times its repeat, so it has no plastic work and no larger reconstruction. The faces are as the cut leaves them, and may keep part of the boundary. They may also be rough, or rebuild within that repeat as they relax. r²SCAN relaxed the faces on a coarser mesh, and their energy is on one as fine as the bicrystal's. Wherever its k-points in the plane aren't the bicrystal's, the work counts from a further single point of the bicrystal on them. The values in PBEsol and RPBE are single points on r²SCAN's structures, scaled evenly to each method's own bulk volume. The bicrystal's mesh has 96 k-points, a Gaussian smearing of 0.15 eV is extrapolated to none, and the smooth cutoff's middle is 450 eV in r²SCAN, 450 eV in PBEsol and 450 eV in RPBE. The search for lower electronic states was on for these energies.", "search": "Potentials only proposed the structures. 437 trials, many with annealing, varied the grains' slide and the boundary's number of atoms, in repeats of up to 2 coincidence cells, at the crystal's own composition. Most ran on the learned potential NEP89, and the learned potential PET-MAD ranked the best. The first two searches, which were independent, ended on the same energy. r²SCAN relaxed 4 candidates, and this is the lowest that ended soundly, or the simplest within 0.003 J/m² plus 0.7% of it. The cut is the weaker in r²SCAN of the two weakest that the potential found in 663 trials, in the boundary's own repeat and a larger one. It tried flat and wavy cuts, and others from annealing which side each atom goes to, on a fitted count of broken bonds.", "lab_check": "Our energies of conducting compounds' boundaries have no lab check, as we found no usable measurement.", "our_tests": "These are of samples from all our crystals. Of 62 boundaries searched again, about three times as long and from other seeds, 4 fell by 3 to 5% in energy and no other by over 1%. In 30, grains 1.7 times as thick changed the energy by 1.3% on average (at most 6.5%), and the excess volume by 0.03 Å (10% of its mean). Relaxing 13 again, with no symmetry and the program's own tolerances and test for saddles, left 12 within 0.5%, while one grain of the other transformed. On six, VASP's r²SCAN was within 3% of our DFT code's in the work of separation, and in the energy within 4%, or 0.003 J/m² for a twin of 0.02.", "doubts": ["Its work of separation is an upper bound, as a larger repeat or a further search may find a weaker cut."], "geometry": {"relation": "The upper grain is the lower one turned by 180° about the boundary's normal.", "disorientation_deg": 16.1, "lower_grain's_directions": {"x": "[1-10]", "y": "[1 1 -10]"}, "r²SCAN_lattice_constants_A": [4.328, 4.328, 4.328], "in_series": ["symmetric tilt about [1-10], at 163.9° (the tilt angle, which is 0° on (001))"]}, "boundary_energy_J_m2": {"r²SCAN": 1.848, "PBEsol": 1.871, "RPBE": 1.59}, "work_of_separation_J_m2": {"r²SCAN": 3.92, "PBEsol": 4.17, "RPBE": 3.14}, "agreement": "The methods agree on the sign of the boundary's energy, and span 15% of r²SCAN's value. The methods agree on the sign of the work of separation, and span 26% of r²SCAN's value.", "r²SCAN_plain_faces": {"about": "r²SCAN relaxed the perfect crystal's slab, 14 Å thick or more and in its smallest repeat, at the flat cut on this plane that the potential found weakest. Where the grains' planes differ, it's the mean of their two slabs. They weren't rebuilt, and here lie well above the faces that the boundary's own cut leaves. The work to those faces is the work of that cleaving less the boundary's energy.", "work_of_cleaving_the_perfect_crystal_J_m2": 8.52, "work_of_separation_to_those_faces_J_m2": 6.67}, "r²SCAN_form": {"about": "A bond joins unlike atoms within 2.7 Å, so any between like atoms go uncounted. An atom is disturbed if its nearest shells, of twelve or more atoms, lie, as a root mean square, over a tenth of the shortest bond from their places in either grain. A hole's radius is the distance from its middle to the nearest nucleus. Counts are for one boundary.", "excess_volume_A3_per_A2": 0.22, "repeat_in_coincidence_cells": 1, "repeat's_area_A2": 33.4, "the_boundary's_plane_is": "no mirror or glide plane", "disturbed_atoms_per_nm2": 44.9, "net_bonds_missing_per_nm2": 12.0, "bonds_cut_in_separation_per_nm2": 28.4, "shortest_distances_A": {"bicrystal": {"C–C": 1.33, "C–Ti": 2.0, "Ti–Ti": 2.75}, "bulk": {"C–C": 3.06, "C–Ti": 2.16, "Ti–Ti": 3.06}}, "roomiest_hole's_radius_A": {"bicrystal": 2.07, "bulk": 1.87}}, "r²SCAN_sites": {"about": "The 12 most disturbed of the boundary's unlike sites, and then the bulk's.", "columns": ["element", "height_over_the_boundary_A", "in_each_repeat", "bonds", "shortest_bond_A", "mean_bond_A", "voronoi_volume_A3", "bader_charge_e"], "rows": [["C", 0.04, 1, 4, 2.03, 2.29, 10.8, -1.07], ["Ti", -1.0, 1, 4, 2.0, 2.02, 11.5, 1.49], ["C", 1.14, 1, 4, 2.2, 2.2, 10.0, -1.01], ["Ti", 1.73, 1, 5, 2.02, 2.11, 11.9, 1.56], ["C", -1.05, 1, 6, 2.04, 2.12, 9.5, -1.86], ["C", 1.83, 1, 6, 2.11, 2.16, 10.1, -1.87], ["Ti", -1.78, 1, 6, 2.09, 2.26, 11.3, 1.76], ["Ti", 0.55, 1, 6, 2.15, 2.25, 11.3, 1.81], ["Ti", 0.42, 1, 5, 2.03, 2.1, 10.9, 1.61], ["C", -2.25, 1, 6, 2.0, 2.13, 9.6, -1.83], ["Ti", 2.7, 1, 6, 2.11, 2.16, 10.1, 1.78], ["C", 3.04, 1, 6, 2.02, 2.14, 9.8, -1.84], ["Ti", "bulk", null, 6, 2.16, 2.16, 10.1, 1.79], ["C", "bulk", null, 6, 2.16, 2.16, 10.1, -1.79]]}, "r²SCAN_other_forms": [{"repeat_in_coincidence_cells": 1, "boundary_energy_J_m2": 2.135, "excess_volume_A3_per_A2": 0.14}, {"repeat_in_coincidence_cells": 2, "boundary_energy_J_m2": 2.32, "excess_volume_A3_per_A2": 0.12}], "r²SCAN_structure": {"about": "The relaxed bicrystal, in Cartesian Å. One boundary lies at z = 12.34, and the other at about 0.", "cell": [[3.06, 0.0, 0.0], [1.53, 10.927, 0.0], [0.0, 0.0, 24.689]], "atoms": ["C 2.30 10.64 0.04", "Ti 3.83 6.76 0.42", "C 0.77 4.73 0.47", "Ti 0.77 2.58 0.55", "C 0.77 0.45 1.14", "Ti 2.30 9.27 1.73", "C 2.30 7.13 1.83", "Ti 2.30 4.87 2.04", "C 2.30 2.79 2.19", "Ti 2.30 0.73 2.70", "C 3.83 9.47 3.04", "Ti 3.83 7.29 3.36", "C 0.77 5.15 3.54", "Ti 0.77 3.03 3.83", "C 0.77 0.90 4.15", "Ti 2.30 9.68 4.60", "C 2.30 7.53 4.85", "Ti 2.30 5.38 5.09", "C 2.30 3.25 5.33", "Ti 2.30 1.11 5.68", "C 3.83 9.88 6.06", "Ti 3.83 7.74 6.37", "C 3.83 5.61 6.61", "Ti 0.77 3.47 6.85", "C 0.77 1.30 7.16", "Ti 2.30 10.07 7.57", "C 2.30 7.96 7.93", "Ti 2.30 5.85 8.13", "C 2.30 3.69 8.34", "Ti 2.30 1.52 8.59", "C 3.83 10.29 9.15", "Ti 3.83 8.16 9.47", "C 3.83 6.06 9.69", "Ti 0.77 3.94 9.80", "C 0.77 1.73 10.09", "Ti 2.30 10.49 10.57", "C 2.30 8.40 11.17", "Ti 2.30 6.23 11.22", "C 2.30 4.07 11.30", "Ti 2.30 2.03 11.35", "C 2.30 0.29 12.38", "Ti 0.77 4.16 12.77", "C 3.83 6.19 12.82", "Ti 3.83 8.34 12.89", "C 3.83 10.47 13.48", "Ti 2.30 1.66 14.08", "C 2.30 3.80 14.18", "Ti 2.30 6.06 14.39", "C 2.30 8.14 14.54", "Ti 2.30 10.20 15.05", "C 0.77 1.45 15.38", "Ti 0.77 3.64 15.70", "C 3.83 5.78 15.89", "Ti 3.83 7.90 16.17", "C 3.83 10.03 16.49", "Ti 2.30 1.25 16.94", "C 2.30 3.40 17.19", "Ti 2.30 5.55 17.43", "C 2.30 7.68 17.67", "Ti 2.30 9.82 18.02", "C 0.77 1.05 18.40", "Ti 0.77 3.19 18.71", "C 0.77 5.31 18.95", "Ti 3.83 7.45 19.19", "C 3.83 9.62 19.51", "Ti 2.30 0.86 19.91", "C 2.30 2.96 20.27", "Ti 2.30 5.08 20.47", "C 2.30 7.24 20.68", "Ti 2.30 9.41 20.93", "C 0.77 0.63 21.49", "Ti 0.77 2.77 21.82", "C 0.77 4.87 22.03", "Ti 3.83 6.98 22.14", "C 3.83 9.19 22.44", "Ti 2.30 0.43 22.91", "C 2.30 2.52 23.52", "Ti 2.30 4.70 23.57", "C 2.30 6.85 23.64", "Ti 2.30 8.90 23.69"]}, "notes_on_the_results": {"doubts": ["In r²SCAN, PBEsol and RPBE the cleaved cell is spin-polarised."]}, "run_times": ["search for the boundary's low forms, on the learned potential NEP89 (in LAMMPS) and the learned potential PET-MAD, 2 runs: 394 to 401 s each on 16 vCPUs (AMD EPYC).", "r²SCAN relaxation of the bulk, in our DFT code (2 atoms): 14 s on 16 vCPUs (AMD EPYC).", "r²SCAN relaxation of one form of the boundary, with single points of it and of the perfect crystal, in our DFT code, 3 runs (80 to 84 atoms): 129 to 147 s each on 16 vCPUs (AMD EPYC).", "r²SCAN relaxation of one form of the boundary, with single points of it and of the perfect crystal, in our DFT code (160 atoms): 165 s on 32 vCPUs (AMD EPYC).", "r²SCAN single points of the bicrystal and the perfect crystal, in our DFT code, 2 runs (80 atoms): 492 to 524 s each on 16 vCPUs (AMD EPYC).", "search for the weakest cut, on the learned potential PET-MAD, 2 runs (80 to 160 atoms): 91 to 220 s each on 16 vCPUs (AMD EPYC, Intel Xeon).", "r²SCAN relaxation and single point of the cleaved cell, in our DFT code, 3 runs (48 to 80 atoms): 1,829 to 2,677 s each on 16 vCPUs (AMD EPYC).", "search for the weakest cut, by annealing on broken bonds and then on the learned potential PET-MAD, 2 runs (80 to 160 atoms): 296 to 469 s each on 16 vCPUs (AMD EPYC).", "r²SCAN relaxation and single point of the cleaved cell, in our DFT code, 2 runs (160 atoms): 158 to 174 s each on one H100.", "r²SCAN single point of the bicrystal, on the k-points of its wider cleaved cell, in our DFT code (80 atoms): 44 s on one H100.", "PBEsol relaxation of the bulk, in our DFT code (2 atoms): 14 s on 16 vCPUs (AMD EPYC).", "PBEsol single points of the bicrystal and the perfect crystal, in our DFT code (80 atoms): 260 s on 16 vCPUs (AMD EPYC).", "PBEsol single point of the cleaved cell, in our DFT code (160 atoms): 62 s on one H100.", "PBEsol single point of the bicrystal, on the k-points of its wider cleaved cell, in our DFT code (80 atoms): 28 s on one H100.", "RPBE relaxation of the bulk, in our DFT code (2 atoms): 12 s on 16 vCPUs (AMD EPYC).", "RPBE single points of the bicrystal and the perfect crystal, in our DFT code (80 atoms): 281 s on 16 vCPUs (AMD EPYC).", "RPBE single point of the cleaved cell, in our DFT code (160 atoms): 62 s on one H100.", "RPBE single point of the bicrystal, on the k-points of its wider cleaved cell, in our DFT code (80 atoms): 33 s on one H100.", "r²SCAN single points of the bicrystal and the perfect crystal, in our DFT code (160 atoms): 979 s on 32 vCPUs (AMD EPYC).", "search for the perfect crystal's weakest flat cut, on the learned potential PET-MAD (48 atoms): 27 s on 8 vCPUs (AMD EPYC)."]}